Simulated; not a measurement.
{"series": "Adsorption of AlCl3 on monoclinic HfO₂(001)", "what_changes": "how the surface is ended", "about": "These values are gathered from the members' own records, and the series may have further members that aren't given here. A pair of members is compared in the methods that have both. The methods disagree on it if two put it in opposite orders, each by more than any stated margin, and it's otherwise too close to tell if one is within that margin. Signs are counted likewise. A percentage is null where the mean size is within the margin. Agreement between methods doesn't show that they're right.", "quantities": [{"quantity": "adsorption energy, in eV", "methods_and_checks": ["Plane-wave PAW DFT, with one adsorbate in a periodic slab's cell. A learned potential proposed the poses, r²SCAN+rVV10 relaxed the best, and the other functionals took its lowest structure, which they relaxed again on metals and left as it was elsewhere, so another form may be lower in them. Each value is for the lowest structure found in which the adsorbate stays whole, counted from the clean slab and the free adsorbate, and is negative for binding. A member that reacted in every start, or in effect in its lowest structure, is missing. Reactions weren't searched for and no barrier was calculated, so a member with no remark on a lower product may be only metastable too. Members can also differ in their cell, as each one's coverage shows, and unlike surfaces in their slab's thickness and in how fully they're ended."], "members": [{"member": "bare monoclinic HfO₂(001)", "note": "0.9 per nm²; Cl bonded to the surface's Hf at 2.54 Å; counted from a metastable form of the clean slab; counted from the monomer, though its vapour can be largely dimers; the search also met a lower product of a reaction, at -5.08 eV in r²SCAN+rVV10; its class is unchecked against measurements", "r²SCAN+rVV10": -3.65, "rev-vdW-DF2": -3.08, "RPBE-D3": -2.55, "HSE06-D3": -3.84, "ωB97M-V": -3.74}, {"member": "fluorinated monoclinic HfO₂(001), with 7.6 bridging F per nm²", "note": "0.9 per nm²; Al bonded to the surface's O at 1.77 Å; counted from a metastable form of the clean slab; counted from the monomer, though its vapour can be largely dimers; its class is unchecked against measurements", "r²SCAN+rVV10": -2.41, "rev-vdW-DF2": -2.02, "RPBE-D3": -1.72, "HSE06-D3": -2.52, "ωB97M-V": -2.48}, {"member": "aminated monoclinic HfO₂(001), with 3.8 bridging NH₂ and 3.8 bridging OH per nm²", "note": "0.9 per nm²; Al bonded to the surface's O at 1.79 Å, hydrogen-bonded; counted from a metastable form of the clean slab; counted from the monomer, though its vapour can be largely dimers; its class is unchecked against measurements", "r²SCAN+rVV10": -2.59, "rev-vdW-DF2": -2.23, "RPBE-D3": -2.18, "HSE06-D3": -2.8, "ωB97M-V": -2.66}, {"member": "hydroxylated monoclinic HfO₂(001), with 7.6 bridging OH per nm²", "note": "0.9 per nm²; Al bonded to the surface's O at 1.76 Å, hydrogen-bonded; counted from the monomer, though its vapour can be largely dimers; the search also met a lower product of a reaction, at -3.35 eV in r²SCAN+rVV10; its class is unchecked against measurements", "r²SCAN+rVV10": -2.82, "rev-vdW-DF2": -2.44, "RPBE-D3": -2.29, "HSE06-D3": -3.0, "ωB97M-V": -2.87}], "agreement": {"margin": 0.05, "all methods": {"on_each_member's_sign": {"agree": 4, "disagree": 0}, "on_each_pair's_order": {"agree": 6, "disagree": 0}}, "rev-vdW-DF2 against r²SCAN+rVV10": {"on_each_member's_sign": {"agree": 4, "disagree": 0}, "on_each_pair's_order": {"agree": 6, "disagree": 0}, "mean_difference": 0.425, "mean_absolute_difference_as_percent_of_the_mean_size": 14.8, "mean_absolute_difference_in_changes_between_members_as_percent_of_their_mean_size": 16.2}, "RPBE-D3 against r²SCAN+rVV10": {"on_each_member's_sign": {"agree": 4, "disagree": 0}, "on_each_pair's_order": {"agree": 6, "disagree": 0}, "mean_difference": 0.682, "mean_absolute_difference_as_percent_of_the_mean_size": 23.8, "mean_absolute_difference_in_changes_between_members_as_percent_of_their_mean_size": 56.5}, "HSE06-D3 against r²SCAN+rVV10": {"on_each_member's_sign": {"agree": 4, "disagree": 0}, "on_each_pair's_order": {"agree": 6, "disagree": 0}, "mean_difference": -0.172, "mean_absolute_difference_as_percent_of_the_mean_size": 6.0, "mean_absolute_difference_in_changes_between_members_as_percent_of_their_mean_size": 7.8}, "ωB97M-V against r²SCAN+rVV10": {"on_each_member's_sign": {"agree": 4, "disagree": 0}, "on_each_pair's_order": {"agree": 6, "disagree": 0}, "mean_difference": -0.07, "mean_absolute_difference_as_percent_of_the_mean_size": 2.4, "mean_absolute_difference_in_changes_between_members_as_percent_of_their_mean_size": 3.0}}}]}